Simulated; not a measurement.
{"formula": "Ba5In2Ge", "space_group": "I4/mcm", "property": "Bader charges", "method": {"name": "r²SCAN, with Bader's analysis of the density", "program": "our DFT code", "known_error": "In our tests on over 100 crystals, our DFT code's and VASP's mean charges of an element differed by 0.01 e in the median, and by about 0.3 e at most, in perchlorates, where our DFT code's match a calculation with all the electrons."}, "notes": ["A Bader charge is not an oxidation state: in a salt it's usually smaller, and in an alloy it also counts how the atoms share the space.", "Our own script averages the atoms' charges, and gives any maximum of the density on a bond between two like atoms of a non-metal or metalloid to those atoms.", "Electrons between the atoms, as in an electride, count as an atom's unless the density has a maximum there."], "caution": "The crystal's structure or ground state is in some doubt; see the notes after the results.", "values": {"mean_charges_e": {"Ba": 1.02, "In": -1.44, "Ge": -2.24}, "mean_basin_volumes_Å3": {"Ba": 36.6, "In": 48.6, "Ge": 59.6}}, "structure": {"cell": {"a": 8.904, "c": 17.17}, "sites": [["Ba", "4c", 0, 0, 0], ["Ba", "16l", 0.1834, 0.6834, 0.1502], ["In", "8h", 0.3894, 0.8894, 0], ["Ge", "4a", 0, 0, 0.25]], "relaxed_in": "r²SCAN", "starting_structure": "a guess, made by putting other elements into a known structure and scaling its cell"}, "ground_state": {"method": "r²SCAN", "program": "our DFT code", "energy_above_hull_meV_per_atom": 68, "magnetic_order": "ferromagnetic", "kind_of_order_is_decided_in_this_method": false}, "notes_on_the_results": {"notes": ["The remaining notes are on the crystal's structure and ground state.", "The magnetic order is undecided, since the lowest states are too close to rank with confidence. DFT often gives a metal weak moments that the real one lacks, so this one's may not be real."]}, "run_times": {"this_property": ["Our DFT code, r²SCAN single point with Bader charges (16 atoms, 147 k-points, spin-polarised): 64 s on 16 vCPUs (AMD EPYC)."]}}